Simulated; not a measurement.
{"material": "Pna2₁ BiInO₃(010) on Pnma LaYO₃(100)", "family": "junctions of semiconductors and insulators", "design": {"substrate": "LaYO3", "film": "BiInO3", "fit": 1}, "method": "One abrupt interface between two stoichiometric slabs in vacuum, at 0 K, with the film strained to the substrate. Indices are on the axes of each space group's standard setting. Each crystal was relaxed beforehand in r²SCAN+rVV10 in VASP. The learned potential PET-MAD ranked its faces and endings, and with D3 chose the arrangement, and but for magnetic metals and some other magnets set the film's thinning and inner displacements and each slab's far face, which DFT holds as they are. r²SCAN+rVV10 in our DFT code (PAW, 480 eV, dipole correction) relaxed up to 6 Å on each side of the interface, and the same atoms of each slab alone, for up to three pairs of endings. The values are those of the pair with the highest work of separation less the cost of its two cuts, which is the potential's less what the bare slabs gain in DFT. Band edges are those of the unstrained bulk crystals in HSE06, plus any spin–orbit shift, lined up by the atoms' potentials in each slab's middle, and followed to the interface along any field there. The spin–orbit shifts of BiInO₃ are HSE06's own, on that build. They're how far the whole zone's edges move, against the mean potential, when the coupling is turned on. The spin–orbit shifts of LaYO₃ are from r²SCAN in VASP.", "check_against_measurements": {"summary": "The valence offsets were compared with published measurements on 103 pairs, whatever face was measured, and the conduction offsets on 40, many of them derived from measured gaps. They were 0.91 and 0.93 eV off (root mean square). Half of the valence offsets were within 0.38 eV, but 19 missed by over 1 eV, and the worst by 3.9 eV. Sorted afterwards, those with a face that is said to be made neutral by a partly filled plane, or with a warning of a field, did no better than predicting no change, and those with a gap of over 6 eV were about 1.2 eV off. The work and the dipole are unchecked. About a fifth of the library was added after this comparison: most of its magnets, ordered alloys and semimetals, every crystal of over 24 atoms, and those with Pr, Nd or a noble gas.", "properties": {"valence offset": {"bar": "missed, with a mean error in a change of 0.92 eV, against a bar of 0.35 and 1.76 for predicting no change", "least_change_taken_as_resolved": "0.95 eV"}, "conduction offset": {"bar": "missed, with a mean error in a change of 0.70 eV, against a bar of 0.35 and 1.42 for predicting no change", "least_change_taken_as_resolved": "0.95 eV"}}}, "warnings": ["Nothing tests how far the two crystals would react in time, or whether this interface could be grown. Other faces, endings or oxygen contents can give very different values."], "caution": "Some of these results are doubtful; see the notes after them.", "substrate": {"formula": "LaYO3", "space_group": "Pnma", "lattice_lengths_A": [6.075, 8.487, 5.868], "face": "(100)", "cells_in_the_ending": 1, "outer_planes_before_relaxing": "O₂, LaO at 0.8 Å, Y₂ at 1.2 Å, LaO at 1.5 Å", "on_the_relaxed_bare_face": "each element's outermost atom lies at a depth of 0.0 Å for O, 0.6 Å for La and 0.8 Å for Y", "hse06_gap_eV": 6.29, "r2scan_rvv10_gap_without_spin_orbit_coupling_eV": 4.99, "spin_orbit_coupling_included": true, "bare_ionisation_energy_eV": 6.52, "bare_electron_affinity_eV": 0.22}, "film": {"formula": "BiInO3", "space_group": "Pna2_1", "lattice_lengths_A": [5.972, 5.618, 8.322], "face": "(010)", "cells_in_the_ending": 1, "outer_planes_before_relaxing": "O₂, O at 0.5 Å, Bi₂In₂ at 1.1 Å, O₂ at 1.9 Å", "on_the_relaxed_bare_face": "each element's outermost atom lies at a depth of 0.0 Å for O, 0.7 Å for Bi and 1.1 Å for In", "note": "The lattice lengths are the unstrained crystal's, and the bare levels the strained film's.", "hse06_gap_eV": 3.68, "r2scan_rvv10_gap_without_spin_orbit_coupling_eV": 3.42, "spin_orbit_coupling_included": true, "bare_ionisation_energy_eV": 6.69, "bare_electron_affinity_eV": 3.01}, "fit": "1 cell of BiInO₃(010) on 1 of LaYO₃(100), with [100] along [001], in 49.8 Å² and 130 atoms; the film is strained by +2.0% and −1.7% in the plane and +0.4% along its normal", "values": {"valence_offset_eV": 0.56, "conduction_offset_eV": -2.05, "work_of_separation_J_per_m2": 2.27, "shortest_distance_across_A": 2.11, "interface_dipole_eV": 0.73, "alignment": "straddling (type I), with the lower conduction edge in BiInO₃ and the higher valence edge in BiInO₃"}, "standard_errors": {}, "definitions": {"valence_offset_eV": "The film's valence edge less the substrate's.", "conduction_offset_eV": "The film's conduction edge less the substrate's.", "work_of_separation_J_per_m2": "The energy to part the interface into two relaxed slabs, with the film still strained.", "shortest_distance_across_A": "The shortest distance between an atom of the substrate and one of the film.", "interface_dipole_eV": "How far joining raises the film's levels against the substrate's, from where a common vacuum level puts them."}, "search": ["the learned potential PET-MAD, with D3's dispersion, relaxed 32 placings, and has a work of separation of 2.32 J/m² for this one", "LaYO₃ ends, before relaxing and in one cell of its face, in O₂, LaO at 0.8 Å, Y₂ at 1.2 Å, LaO at 1.5 Å", "BiInO₃ ends, before relaxing and in one cell of its face, in O₂, O at 0.5 Å, Bi₂In₂ at 1.1 Å, O₂ at 1.9 Å"], "other_endings": [], "bonding": "shortest distance across 2.11 Å (In–O, the film's atom first); contacts within 1.17 times their covalent radii and 0.7 Å of both atoms' shortest: In–O 4.0 per nm² at 2.11–2.13 Å, O–Y 4.0 per nm² at 2.31–2.32 Å, Bi–O 2.0 per nm² at 2.44 Å, O–La 6.0 per nm² at 2.64–3.17 Å", "structure": {"cell_A": [[5.868, 0.0, 0.0], [0.0, 8.487, 0.0], [0.0, 0.0, 50.4]], "symbols": "O O O La Y Y La O O O O O O La Y Y La O O O O O O La Y Y La O O O O O O La Y Y La O O O O O O La Y Y La O O O O O O La Y Y La O O O O O O Bi In In Bi O O O O O O Bi In In Bi O O O O O O Bi In In Bi O O O O O O Bi In In Bi O O O O O O Bi In In Bi O O O O O O Bi In In Bi O O O O O O Bi In In Bi O O O", "substrate_atoms": 60, "positions_from_the_learned_potential_A": [[5.12, 4.11, 6.86], [5.12, 0.13, 6.86], [2.28, 2.12, 7.33], [5.82, 6.36, 7.51], [3.1, 0.1, 7.72], [3.1, 4.14, 7.72], [0.06, 2.12, 7.81], [3.57, 6.36, 7.93], [1.27, 4.88, 8.88], [1.27, 7.86, 8.88], [4.01, 3.69, 9.59], [4.01, 0.55, 9.59], [0.77, 2.12, 10.27], [2.8, 6.37, 10.36], [0.03, 0.01, 10.68], [0.03, 4.23, 10.68], [3.02, 2.12, 11.04], [5.15, 6.37, 10.98], [1.81, 4.83, 11.88], [1.81, 7.9, 11.88], [4.74, 3.66, 12.56], [4.74, 0.59, 12.56], [2.17, 2.12, 13.37], [0.09, 6.37, 13.44], [2.93, 0.0, 13.74], [2.93, 4.24, 13.74], [5.77, 2.12, 14.04], [3.7, 6.37, 14.1], [1.13, 4.83, 14.92], [1.13, 7.9, 14.92], [4.06, 3.66, 15.6], [4.06, 0.59, 15.6], [0.76, 2.12, 16.41], [2.84, 6.37, 16.47], [0.0, 0.0, 16.78], [0.0, 4.24, 16.78], [3.03, 2.12, 17.08], [5.1, 6.37, 17.14], [1.81, 4.83, 17.95], [1.81, 7.9, 17.95], [4.74, 3.66, 18.64], [4.74, 0.59, 18.64], [2.2, 2.11, 19.45], [0.09, 6.34, 19.53], [2.96, 8.46, 19.83], [2.94, 4.25, 19.84], [5.76, 2.15, 20.11], [3.72, 6.35, 20.28], [1.06, 4.74, 20.94], [1.18, 7.81, 21.02], [4.12, 3.59, 21.61], [4.14, 0.62, 21.63], [0.72, 2.11, 22.46], [2.89, 6.36, 22.73], [0.06, 8.48, 22.78], [0.01, 4.23, 22.84], [3.0, 2.13, 23.08], [5.24, 6.35, 23.16], [1.99, 4.33, 23.81], [2.02, 8.35, 23.84], [1.47, 7.82, 43.54], [1.15, 4.53, 43.38], [2.67, 2.12, 42.96], [0.51, 2.54, 42.81], [3.01, 0.06, 42.45], [2.97, 4.27, 42.38], [0.01, 6.58, 42.82], [3.33, 6.27, 41.82], [5.02, 0.14, 41.85], [4.72, 3.56, 41.53], [1.54, 3.37, 40.92], [2.06, 0.05, 40.54], [0.35, 6.26, 40.63], [2.6, 6.53, 39.77], [5.82, 4.26, 39.84], [5.87, 8.45, 39.89], [3.28, 2.23, 39.77], [5.52, 1.96, 39.16], [3.85, 4.25, 38.92], [4.19, 7.75, 38.7], [1.18, 7.77, 38.13], [0.91, 4.23, 37.92], [2.61, 1.99, 37.63], [0.3, 2.31, 37.03], [2.88, 8.44, 37.02], [2.89, 4.2, 37.0], [5.48, 6.55, 36.99], [3.15, 6.23, 36.4], [4.86, 8.47, 36.1], [4.6, 3.53, 35.89], [1.66, 3.53, 35.32], [1.93, 8.47, 35.1], [0.22, 6.23, 34.81], [2.54, 6.55, 34.21], [5.82, 4.19, 34.2], [5.82, 8.44, 34.18], [3.23, 2.31, 34.17], [5.55, 1.98, 33.57], [3.84, 4.23, 33.28], [4.11, 7.77, 33.07], [1.18, 7.77, 32.49], [0.91, 4.23, 32.29], [2.61, 1.99, 31.99], [0.3, 2.31, 31.39], [2.88, 8.44, 31.38], [2.89, 4.2, 31.36], [5.48, 6.55, 31.35], [3.15, 6.23, 30.76], [4.86, 8.47, 30.46], [4.6, 3.53, 30.25], [1.67, 3.54, 29.67], [1.96, 0.02, 29.47], [0.27, 6.25, 29.19], [2.55, 6.57, 28.57], [5.83, 4.24, 28.57], [5.84, 8.46, 28.58], [3.21, 2.36, 28.5], [5.53, 2.0, 27.93], [3.85, 4.26, 27.65], [4.22, 7.74, 27.4], [1.2, 7.86, 26.93], [0.91, 4.25, 26.66], [2.65, 2.04, 26.22], [0.21, 2.3, 25.82], [2.87, 8.43, 25.77], [2.9, 4.28, 25.73], [5.44, 6.7, 25.63], [3.29, 6.31, 25.3], [4.85, 0.19, 24.84], [4.62, 3.49, 24.63]], "relaxed_positions_A": [[5.12, 4.11, 6.86], [5.12, 0.13, 6.86], [2.28, 2.12, 7.33], [5.82, 6.36, 7.51], [3.1, 0.1, 7.72], [3.1, 4.14, 7.72], [0.06, 2.12, 7.81], [3.57, 6.36, 7.93], [1.27, 4.88, 8.88], [1.27, 7.86, 8.88], [4.01, 3.69, 9.59], [4.01, 0.55, 9.59], [0.77, 2.12, 10.27], [2.8, 6.37, 10.36], [0.03, 0.01, 10.68], [0.03, 4.23, 10.68], [3.02, 2.12, 11.04], [5.15, 6.37, 10.98], [1.81, 4.83, 11.88], [1.81, 7.9, 11.88], [4.74, 3.66, 12.56], [4.74, 0.59, 12.56], [2.17, 2.12, 13.37], [0.09, 6.37, 13.44], [2.93, 0.0, 13.74], [2.93, 4.24, 13.74], [5.77, 2.12, 14.04], [3.7, 6.37, 14.1], [1.13, 4.83, 14.92], [1.13, 7.9, 14.92], [4.06, 3.66, 15.6], [4.06, 0.59, 15.6], [0.76, 2.12, 16.41], [2.84, 6.37, 16.47], [0.0, 0.0, 16.78], [0.0, 4.24, 16.78], [3.03, 2.12, 17.08], [5.1, 6.37, 17.14], [1.81, 4.83, 17.95], [1.81, 7.9, 17.95], [4.74, 3.66, 18.64], [4.74, 0.59, 18.64], [2.2, 2.11, 19.48], [0.1, 6.34, 19.52], [2.96, 8.46, 19.83], [2.94, 4.25, 19.83], [5.77, 2.15, 20.1], [3.72, 6.35, 20.29], [1.1, 4.77, 20.96], [1.18, 7.83, 21.02], [4.12, 3.61, 21.61], [4.14, 0.61, 21.63], [0.71, 2.11, 22.48], [2.89, 6.36, 22.7], [0.05, 8.49, 22.79], [0.01, 4.23, 22.83], [3.0, 2.13, 23.07], [5.26, 6.35, 23.2], [1.99, 4.34, 23.81], [2.02, 8.35, 23.83], [1.47, 7.82, 43.54], [1.14, 4.53, 43.38], [2.67, 2.12, 42.96], [0.51, 2.54, 42.81], [3.01, 0.06, 42.45], [2.96, 4.27, 42.38], [0.0, 6.58, 42.82], [3.33, 6.27, 41.82], [5.02, 0.14, 41.85], [4.72, 3.56, 41.53], [1.54, 3.37, 40.92], [2.06, 0.05, 40.54], [0.35, 6.26, 40.63], [2.6, 6.53, 39.77], [5.81, 4.26, 39.84], [5.86, 8.45, 39.89], [3.27, 2.23, 39.77], [5.52, 1.96, 39.16], [3.85, 4.25, 38.92], [4.18, 7.75, 38.7], [1.17, 7.77, 38.13], [0.91, 4.23, 37.92], [2.61, 1.99, 37.63], [0.29, 2.31, 37.03], [2.88, 8.44, 37.02], [2.89, 4.2, 37.0], [5.47, 6.55, 36.99], [3.15, 6.23, 36.4], [4.86, 8.47, 36.1], [4.59, 3.53, 35.89], [1.66, 3.53, 35.32], [1.93, 8.47, 35.11], [0.22, 6.23, 34.81], [2.54, 6.55, 34.21], [5.82, 4.19, 34.2], [5.82, 8.44, 34.18], [3.23, 2.31, 34.18], [5.54, 1.98, 33.57], [3.84, 4.23, 33.28], [4.11, 7.77, 33.07], [1.17, 7.77, 32.5], [0.91, 4.23, 32.29], [2.61, 1.99, 31.99], [0.29, 2.31, 31.39], [2.88, 8.44, 31.38], [2.89, 4.2, 31.36], [5.47, 6.55, 31.35], [3.15, 6.23, 30.76], [4.86, 8.47, 30.46], [4.59, 3.53, 30.25], [1.66, 3.52, 29.68], [1.96, 0.02, 29.48], [0.26, 6.24, 29.2], [2.55, 6.59, 28.56], [5.82, 4.24, 28.57], [5.83, 8.45, 28.58], [3.2, 2.36, 28.49], [5.53, 2.0, 27.93], [3.85, 4.25, 27.66], [4.2, 7.75, 27.41], [1.21, 7.84, 26.95], [0.92, 4.24, 26.68], [2.65, 2.05, 26.22], [0.21, 2.3, 25.83], [2.86, 8.43, 25.77], [2.9, 4.28, 25.73], [5.42, 6.69, 25.61], [3.28, 6.3, 25.31], [4.85, 0.18, 24.84], [4.62, 3.49, 24.63]], "largest_force_eV_per_A": 0.068}, "notes_on_the_results": {"warnings": ["The comparison with measurements had no search of the whole zone, and took every spin–orbit shift from r²SCAN, so it doesn't test how the edges of LaYO₃ and BiInO₃ are found here."]}, "run_times": ["structure search with the learned potential PET-MAD and D3 (130 atoms): 321 s on 16 vCPUs (Intel Xeon).", "r²SCAN+rVV10 potentials and edges of a bulk crystal in our DFT code, 2 runs (20 atoms): 8 to 10 s each on 16 vCPUs (AMD EPYC).", "HSE06 band edges of a bulk crystal in our DFT code, 2 runs (20 atoms): 13 to 29 s each on 60 vCPUs (AMD EPYC).", "r²SCAN+rVV10 relaxation of a slab in our DFT code, 3 runs (60 to 130 atoms): 73 to 418 s each on 16 vCPUs (AMD EPYC, Intel Xeon).", "r²SCAN+rVV10 single point of a slab in our DFT code, 3 runs (60 to 130 atoms): 24 to 125 s each on 16 vCPUs (AMD EPYC, Intel Xeon).", "HSE06 band edges of LaYO₃, at listed points and over the zone, in our DFT code (20 atoms): 23 s on 16 vCPUs (AMD EPYC).", "HSE06 band edges of BiInO₃, at listed points and over the zone, in our DFT code (20 atoms): 39 s on 16 vCPUs (Intel Xeon).", "HSE06 band edges of BiInO₃ over the zone, without and with spin–orbit coupling, each started from r²SCAN, in our DFT code (20 atoms): 426 s on 16 vCPUs (Intel Xeon)."]}